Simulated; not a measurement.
{"reaction": "SiH(N(CH3)2)3 + BH3 → SiH2(N(CH3)2)2 + BH2N(CH3)2", "what": "Exchange of ligands in the gas: N(CH3)2 on Si changes places with H on the B of BH3.", "about": "One reaction of two uncharged molecules in the gas. The first is a precursor for atomic layer or chemical vapour deposition, a fragment of one or the product of its earlier exchanges, and the other a co-reactant, etchant, by-product or radical that it may meet. Such reactions run where doses overlap, and are only analogues of those on a surface. The reaction was listed by rule, so the same pair may react faster in another way, and its molecules may never have been made. Each is taken as a monomer, though some, such as BH3 and many of Al's, dimerise. Formulas show which atoms are joined, and no multiple bonds.", "method": {"program": "PySCF 2.15.1, in Gaussian basis sets with density fitting. Elements beyond Kr have scalar-relativistic core potentials, and lighter ones no relativity.", "search": "The learned potential OrbMol-v2 searched each molecule's shapes, conformers and spins. It sought the path from random guesses with the bonds half made, and by drawing the free molecules together, and followed each saddle down on both sides. Isomers of one complex are taken to interconvert freely.", "structures": "The lowest few forms of each molecule and the lowest path's saddles were relaxed in ωB97X-D3(BJ), in def2-TZVP with def2-SVP on C and H. So were that path's intermediates, and the reactants' complex and the deepest one where the potential binds them by over 34 kJ/mol, in one whole spin. That functional also gave the harmonic vibrations (by finite differences), the dipoles, the Mayer bond orders and the Hirshfeld charges, whose free atoms are spherical, spin-restricted Hartree–Fock ones.", "energies": "Single points on those structures in def2-TZVPD, with no counterpoise correction. ωB97M-V is the main method, and each molecule has the spin that is lowest in it. Open shells are unrestricted, and so is a singlet saddle, pair's complex or molecule with a partly filled d shell, where ωB97X-D3(BJ) finds that lower. Those states were tested for stability only in that functional, from which the others start. The d⁰ molecules of Cr, Ru and Os were tested too, unless a doubt says otherwise, but are taken as open shells only where all four functionals prefer that by 8 kJ/mol or more, since exact exchange favours it. Other singlet molecules are restricted and untested. r²SCAN has no exact exchange, and usually puts barriers too low. Spin–orbit coupling is left out, but for the levels of free O, OH and halogen atoms, which are from separate first-order PBE0 runs in our DFT code.", "thermal_terms": "Ideal gases at 1 bar, of rigid rotors with unscaled harmonic vibrations, each in one conformer. The entropy of modes under about 100 cm⁻¹ is damped by Grimme's formula. All the methods share these terms.", "rates": "Transition-state theory from the free reactants over each saddle, with Eckart's tunnelling. That is in series with their meeting, as hard spheres 5 Å across, and with the products' parting, by detailed balance with such a meeting (or for a single product, with its falling apart at kT/h). They're forward rates, in the limit of high pressure, with any complex in a steady state. An error of 10 kJ/mol changes one eightfold at 300 °C. The shared entropies' error can be tenfold too, and isn't in the spread."}, "known_errors": ["Against measurements on small molecules, ωB97M-V missed three of our five marks. Its reaction enthalpies are off by 7 kJ/mol on average (8%) in 27 cases with no transition metal, which passed, and by 20 (24%) in 14 with one, which missed. Its 16 rates of abstraction are off threefold on average, which passed. Its 12 other rates are off twentyfold, and their changes between like cases by 106%, which missed. The worst are its only two of transition metals: Ti(NMe2)4 with NH3 is ten million times too slow, for no known reason, and Fe(CO)4 with H2, which changes spin, 20,000 times too fast. Its 20 activation energies are off by 7 kJ/mol (42%), which missed. In that order CCSD(T), which lacks that Ti case, is off by 6%, 16%, elevenfold, eightfold and 21%. Four more cases have no calculated rate. Nearly all the rates are of silanes and germanes, and none is of Mo, W, Ru, Rh or Ir, nor of an exchange between centres, a silylation, an addition to an oxo or a transfer of O.", "In 47 random cases with a rate, most of them small, a separate search from other random starts gave one over ten times higher in 1 (2%), by 300,000 times, and over ten times lower in 2.", "DFT refines only the potential's lowest saddle for a stage, unless that fails. "], "molecules": {"SiH(N(CH3)2)3": {"spin": "singlet", "reacting_bonds": ["Si–N 1.72 Å, order 1.14"], "charges_e": ["Si +0.41"], "dipole_D": 1.03, "symmetry_number": 3}, "BH3": {"spin": "singlet", "reacting_bonds": ["B–H 1.20 Å, order 0.98"], "charges_e": ["B +0.18"], "dipole_D": 0.0, "symmetry_number": 6}, "SiH2(N(CH3)2)2": {"spin": "singlet", "reacting_bonds": ["Si–H 1.49 Å, order 0.94"], "charges_e": ["Si +0.38"], "dipole_D": 0.93, "symmetry_number": 2}, "BH2N(CH3)2": {"spin": "singlet", "reacting_bonds": ["B–N 1.39 Å, order 1.45"], "charges_e": ["B +0.10"], "dipole_D": 2.03, "symmetry_number": 2}}, "reaction_enthalpy_at_298_K_kJ_mol": {"ωB97M-V": -93.5, "PW6B95-D3(BJ)": -103.3, "PBE0-D3(BJ)": -101.3, "r²SCAN-D4": -100.2, "range": "9.8 kJ/mol, 10% of their mean size", "signs": "agree"}, "of_which_zero_point_kJ_mol": 10.7, "reaction_entropy_at_298_K_J_mol_K": 23.2, "ωB97M-V_reaction_free_energy_at_1_bar_kJ_mol": {"100 °C": -102.5, "200 °C": -105.2, "300 °C": -107.8, "400 °C": -110.4}, "paths": [{"whole_spin": "singlet", "tries": 208, "path": "The lowest found. A lower one may exist.", "stages": [{"saddle_between": "the reactants' complex and the products' complex, by descents in DFT", "imaginary_mode_cm-1": "145i", "enthalpy_over_the_free_reactants_at_298_K_kJ_mol": {"ωB97M-V": -39.4, "PW6B95-D3(BJ)": -51.3, "PBE0-D3(BJ)": -56.3, "r²SCAN-D4": -52.2, "range": "16.9 kJ/mol, 34% of their mean size", "signs": "agree"}, "of_which_zero_point_kJ_mol": 17.6, "entropy_at_298_K_J_mol_K": -161.0, "parting": ["Si–N 2.51 Å, order 0.19", "B–H 1.41 Å, order 0.38"], "forming": ["Si–H 1.56 Å, order 0.56", "B–N 1.49 Å, order 0.95"], "other_bonds_between_the_two": ["Si–B 2.39 Å, order 0.23"], "charge_on_the_first_reactants_atoms_e": 0.15, "structure_Å": "C 0.00 0.00 0.00; H -1.04 -0.24 0.29; H 0.23 1.01 0.37; H 0.05 0.02 -1.10; N 0.96 -0.95 0.54; C 0.91 -2.25 -0.10; H -0.06 -2.77 0.07; H 1.04 -2.15 -1.20; H 1.71 -2.89 0.28; Si 3.21 -0.03 1.17; H 3.53 -1.38 0.64; N 4.40 0.54 2.28; C 4.33 0.29 3.71; H 4.97 -0.56 4.02; H 3.30 0.06 4.01; H 4.66 1.18 4.28; C 5.73 0.88 1.82; H 6.09 1.80 2.30; H 5.72 1.05 0.73; H 6.46 0.07 2.03; N 3.13 1.09 -0.10; C 2.90 0.71 -1.47; H 1.95 1.13 -1.86; H 3.71 1.07 -2.13; H 2.84 -0.38 -1.56; C 3.19 2.53 0.12; H 3.40 2.74 1.18; H 3.99 2.99 -0.49; H 2.23 3.02 -0.15; B 1.15 -0.91 2.01; H 2.09 0.12 2.24; H 1.68 -1.87 2.50; H 0.32 -0.35 2.70"}], "lowest_complexes_found": [{"what": "the reactants' complex", "enthalpy_over_the_free_reactants_at_298_K_kJ_mol": {"ωB97M-V": -125.7, "PW6B95-D3(BJ)": -127.5, "PBE0-D3(BJ)": -130.7, "r²SCAN-D4": -127.9, "range": "5.0 kJ/mol, 4% of their mean size", "signs": "agree"}, "entropy_at_298_K_J_mol_K": -169.4, "parting": ["Si–N 1.83 Å, order 0.81", "B–H 1.22 Å, order 0.94"], "forming": ["Si–H 2.93 Å, order 0.03", "B–N 1.64 Å, order 0.68"], "charge_on_the_first_reactants_atoms_e": 0.39}]}], "rates": {"°C": [100, 200, 300, 400], "log10_rate_constant_cm3_per_molecule_and_s": {"ωB97M-V": [-9.6, -10.3, -10.9, -11.4], "PW6B95-D3(BJ)": [-9.2, -9.4, -9.9, -10.5], "PBE0-D3(BJ)": [-9.2, -9.2, -9.6, -10.1], "r²SCAN-D4": [-9.2, -9.3, -9.9, -10.4], "range": [0.4, 1.1, 1.3, 1.3]}, "ωB97M-V_log10_chance_per_collision": [-0.4, -1.2, -1.8, -2.3], "ωB97M-V_limited_at_300_°C_by": "a saddle", "ωB97M-V_tunnelling_factor_at_the_highest_saddle": [1.0, 1.0, 1.0, 1.0]}, "doubts": ["Some of these results are doubtful; see the notes after them."], "notes_on_the_results": {"doubts": ["Its highest saddle lies below the free reactants in electronic energy, where transition-state theory overstates the rate. No barrier was sought on the way into the complex before it."]}, "run_times": ["search over shapes, conformers and spins, with the learned potential OrbMol-v2 (29 atoms): 83 s on 16 vCPUs (AMD EPYC).", "ωB97X-D3(BJ) relaxations and vibrations, and single points in four functionals, in PySCF (29 atoms): 1,733 s on 16 vCPUs (AMD EPYC).", "search over shapes, conformers and spins, with the learned potential OrbMol-v2, 3 runs (4 to 21 atoms): 12 to 109 s each on 4 vCPUs (AMD EPYC).", "ωB97X-D3(BJ) relaxations and vibrations, and single points in four functionals, in PySCF, 2 runs (4 to 12 atoms): 14 to 255 s each on 4 vCPUs (AMD EPYC).", "ωB97X-D3(BJ) relaxations and vibrations, and single points in four functionals, in PySCF (21 atoms): 731 s on 8 vCPUs (AMD EPYC).", "search for a reaction's path, with the learned potential OrbMol-v2, 2 runs (33 atoms): 1,657 to 1,792 s each on 16 vCPUs (AMD EPYC).", "ωB97X-D3(BJ) saddle search and vibrations, and single points in four functionals, in PySCF (33 atoms): 6,198 s on 16 vCPUs (AMD EPYC).", "ωB97X-D3(BJ) relaxation of a complex, its vibrations, and single points in four functionals, in PySCF (33 atoms): 2,776 s on 16 vCPUs (AMD EPYC)."]}